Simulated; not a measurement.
{"formula": "Y3VO7", "space_group": "C222_1", "property": "phonon spectrum", "method": {"name": "harmonic phonons by finite displacements in r²SCAN", "program": "Our DFT code for the forces and phonopy 4.13 for the interpolation, with our own scripts for the force constants and sums", "known_error": "In our tests of r²SCAN, 11 of 136 crystals with a measured structure had an imaginary mode, and in 7 crystals whose lowest mode was at 20i to 73i cm⁻¹, VASP's lay within 9 cm⁻¹ of it."}, "notes": ["The force constants are from frozen waves at 6 distinct wavevectors, on a superlattice that is at least 12 Å across.", "The LO–TO splitting is from Born charges and ε∞ found by perturbation theory in our DFT code with r²SCAN.", "The optical frequencies at Γ are without the shift of the longitudinal modes.", "The zone's boundary is listed only where a wave doubles the cell.", "The dispersion's lines are in the reciprocal axes of the conventional cell, and run from Γ up to the wave that doubles the primitive cell. A point with * is interpolated, which is least sure for the lowest branches, and can make a real mode imaginary. At ζ = 0 the longitudinal modes have their shift for that direction.", "A negative frequency is an imaginary one.", "Wavevectors q are in the reciprocal axes of the conventional cell. After ≡ comes the shortest equivalent one.", "The remaining notes are on the crystal's structure and ground state.", "The gap in r²SCAN is typically 20 to 30% too narrow, by our tests."], "caution": "Some of these results are doubtful; see the notes after them.", "values": {"has_imaginary_modes": true, "most_imaginary_frequency_cm-1": -283, "most_imaginary_at": "Γ", "highest_frequency_cm-1": 825, "optical_frequencies_at_gamma_cm-1": [-283, 100, 108, 108, 113, 123, 136, 147, 149, 168, 172, 182, 194, 210, 213, 224, 224, 234, 235, 236, 240, 243, 262, 266, 274, 278, 288, 307, 313, 330, 330, 335, 338, 339, 355, 362, 369, 376, 384, 388, 399, 409, 425, 434, 437, 442, 460, 460, 482, 486, 498, 500, 510, 538, 560, 568, 575, 594, 628, 667, 700, 762, 811], "highest_longitudinal_frequency_at_gamma_cm-1": 825, "frequencies_at_zone_boundary_cm-1": {"q = (1/2, 1/2, 0)": [-276, 71, 78, 93, 96, 101, 115, 123, 132, 140, 147, 153, 154, 159, 165, 186, 197, 207, 220, 222, 230, 231, 243, 249, 250, 263, 278, 289, 295, 300, 306, 311, 313, 332, 340, 345, 351, 362, 369, 377, 382, 389, 399, 400, 419, 421, 432, 442, 456, 457, 460, 492, 507, 514, 517, 535, 549, 556, 576, 587, 595, 649, 700, 753, 765, 821], "q = (1, 0, 0) ≡ (0, 1, 0)": [-274, 59, 85, 111, 123, 127, 129, 129, 131, 134, 142, 150, 150, 168, 172, 178, 197, 198, 210, 212, 213, 222, 231, 252, 258, 266, 267, 278, 288, 294, 305, 307, 328, 338, 338, 353, 358, 360, 364, 372, 386, 386, 386, 398, 416, 431, 451, 452, 460, 468, 471, 485, 493, 510, 524, 528, 547, 556, 569, 588, 600, 670, 705, 766, 776, 816], "q = (1/2, 1/2, 1/2)": [81, 81, 100, 100, 110, 110, 134, 134, 137, 137, 150, 150, 168, 168, 178, 178, 211, 211, 222, 222, 236, 236, 250, 250, 266, 266, 278, 278, 292, 292, 304, 304, 327, 327, 338, 338, 354, 354, 366, 366, 380, 380, 393, 393, 411, 411, 446, 446, 456, 456, 466, 466, 500, 500, 544, 544, 550, 550, 578, 578, 647, 647, 710, 710, 801, 801], "q = (0, 0, 1/2)": [86, 86, 98, 98, 110, 110, 132, 132, 142, 142, 158, 158, 167, 167, 181, 181, 211, 211, 224, 224, 227, 227, 233, 233, 274, 274, 280, 280, 290, 290, 308, 308, 324, 324, 343, 343, 358, 358, 367, 367, 386, 386, 403, 403, 407, 407, 450, 450, 454, 454, 479, 479, 494, 494, 544, 544, 552, 552, 568, 568, 643, 643, 691, 691, 796, 796], "q = (1, 0, 1/2) ≡ (0, 1, 1/2)": [93, 93, 106, 106, 121, 121, 128, 128, 138, 138, 144, 144, 164, 164, 186, 186, 204, 204, 213, 213, 228, 228, 251, 251, 264, 264, 277, 277, 291, 291, 312, 312, 324, 324, 338, 338, 348, 348, 365, 365, 381, 381, 398, 398, 422, 422, 452, 452, 457, 457, 468, 468, 484, 484, 528, 528, 562, 562, 576, 576, 658, 658, 721, 721, 802, 802]}, "dispersion_cm-1": {"(ζ, 0, 0)": {"ζ = 0": [-283, 0, 0, 0, 100, 108, 113, 113, 123, 136, 147, 149, 168, 172, 190, 194, 210, 224, 224, 227, 234, 235, 240, 243, 248, 262, 266, 274, 282, 288, 313, 323, 330, 330, 335, 338, 349, 355, 369, 376, 379, 388, 391, 409, 425, 434, 437, 442, 456, 460, 482, 484, 498, 500, 509, 535, 553, 560, 568, 579, 594, 667, 700, 722, 762, 825], "ζ = 1/2*": [-277, 46, 77, 83, 100, 101, 122, 124, 137, 143, 153, 157, 159, 165, 174, 185, 185, 192, 203, 219, 228, 233, 243, 257, 261, 264, 275, 282, 292, 299, 309, 314, 320, 334, 336, 341, 357, 362, 365, 370, 383, 386, 399, 403, 422, 428, 431, 441, 449, 455, 466, 497, 501, 512, 521, 530, 542, 570, 574, 583, 595, 664, 709, 735, 765, 819], "ζ = 1": [-274, 59, 85, 111, 123, 127, 129, 129, 131, 134, 142, 150, 150, 168, 172, 178, 197, 198, 210, 212, 213, 222, 231, 252, 258, 266, 267, 278, 288, 294, 305, 307, 328, 338, 338, 353, 358, 360, 364, 372, 386, 386, 386, 398, 416, 431, 451, 452, 460, 468, 471, 485, 493, 510, 524, 528, 547, 556, 569, 588, 600, 670, 705, 766, 776, 816]}, "(0, ζ, 0)": {"ζ = 0": [-283, 0, 0, 0, 100, 108, 113, 115, 123, 147, 149, 154, 168, 172, 182, 194, 213, 221, 224, 224, 235, 236, 236, 240, 257, 266, 274, 278, 287, 288, 307, 313, 330, 330, 338, 339, 355, 362, 369, 374, 384, 388, 399, 409, 412, 434, 436, 442, 460, 461, 482, 486, 498, 500, 509, 538, 538, 560, 568, 575, 594, 628, 700, 762, 782, 811], "ζ = 1/2*": [-278, 46, 70, 89, 112, 116, 118, 130, 139, 145, 146, 150, 162, 170, 172, 184, 186, 195, 199, 212, 223, 229, 247, 256, 258, 268, 277, 280, 289, 293, 304, 310, 330, 331, 342, 342, 352, 364, 374, 375, 383, 390, 400, 401, 402, 428, 443, 454, 456, 462, 481, 489, 491, 503, 516, 533, 547, 551, 574, 579, 596, 649, 705, 765, 778, 813], "ζ = 1": [-274, 59, 85, 111, 123, 127, 129, 129, 131, 134, 142, 150, 150, 168, 172, 178, 197, 198, 210, 212, 213, 222, 231, 252, 258, 266, 267, 278, 288, 294, 305, 307, 328, 338, 338, 353, 358, 360, 364, 372, 386, 386, 386, 398, 416, 431, 451, 452, 460, 468, 471, 485, 493, 510, 524, 528, 547, 556, 569, 588, 600, 670, 705, 766, 776, 816]}, "(0, 0, ζ)": {"ζ = 0": [-75, 0, 0, 0, 102, 108, 108, 113, 123, 136, 147, 152, 168, 173, 182, 194, 210, 213, 224, 233, 234, 235, 236, 243, 244, 262, 274, 278, 287, 307, 313, 322, 330, 330, 335, 339, 355, 362, 364, 376, 384, 388, 399, 408, 425, 432, 437, 442, 460, 461, 482, 486, 490, 500, 503, 538, 560, 568, 568, 575, 628, 661, 667, 717, 762, 811], "ζ = 1/4*": [47, 52, 74, 100, 109, 111, 115, 116, 134, 137, 145, 152, 159, 172, 179, 198, 200, 204, 221, 223, 231, 233, 241, 251, 254, 257, 278, 279, 294, 300, 312, 320, 322, 333, 339, 340, 353, 362, 366, 373, 385, 388, 398, 405, 414, 420, 441, 448, 458, 459, 480, 485, 491, 492, 524, 540, 556, 564, 568, 572, 632, 656, 675, 708, 774, 808], "ζ = 1/2": [86, 86, 98, 98, 110, 110, 132, 132, 142, 142, 158, 158, 167, 167, 181, 181, 211, 211, 224, 224, 227, 227, 233, 233, 274, 274, 280, 280, 290, 290, 308, 308, 324, 324, 343, 343, 358, 358, 367, 367, 386, 386, 403, 403, 407, 407, 450, 450, 454, 454, 479, 479, 494, 494, 544, 544, 552, 552, 568, 568, 643, 643, 691, 691, 796, 796]}}, "density_of_states": {"bin_width_cm-1": 50, "percent_of_modes": [0, 4, 11, 9, 10, 10, 9, 11, 7, 8, 5, 6, 1, 2, 2, 2, 1], "percent_imaginary": 1.0}, "mean_frequency_cm-1": null, "zero_point_energy_meV_per_atom": null, "vibrational_entropy_J_per_K_mol_atoms": null, "isochoric_heat_capacity_J_per_K_mol_atoms": null}, "structure": {"cell": {"a": 7.475, "b": 10.297, "c": 7.247}, "sites": [["Y", "4a", 0.05, 0, 0], ["Y", "8c", 0.2308, 0.2721, 0.7623], ["V", "4a", 0.5089, 0, 0], ["O", "4b", 0, 0.1292, 0.25], ["O", "4b", 0, 0.5578, 0.25], ["O", "4b", 0, 0.8596, 0.25], ["O", "8c", 0.164, 0.3763, 0.0478], ["O", "8c", 0.1975, 0.3767, 0.4792]], "relaxed_in": "r²SCAN", "starting_structure": "a guess, made by putting other elements into another crystal's structure, and relaxing or resizing it with learned potentials"}, "ground_state": {"method": "r²SCAN", "program": "our DFT code", "energy_above_hull_meV_per_atom": 71, "magnetic_order": "none"}, "notes_on_the_results": {"notes": ["There are imaginary modes at 3 of the 6 wavevectors that were calculated. The lowest calculated mode is 283i cm⁻¹ at Γ. It has 78% of its kinetic energy on V and 21% on O, and moves the atoms mostly along c. V moves furthest. So the crystal would distort at 0 K.", "The sums over the modes don't count as values, since they need every mode to be real. With every imaginary mode, which is 1.0% of all, taken as a real one of the same size, the sums over the zone give a mean frequency of 345 cm⁻¹, a zero-point energy of 64.1 meV per atom, and at 298 K an entropy of 19.4 and a heat capacity of 19.5 J/(K·mol of atoms).", "The remaining notes are on the crystal's structure and ground state.", "An estimate puts this formula's other structure higher. It rests on a stored DFT result in our DFT code's r²SCAN+rVV10, shifted by a fit to the scale of our DFT code's r²SCAN. Only the shift depends on a structure that a learned potential relaxed."]}, "run_times": {"this_property": ["Our DFT code, r²SCAN single point (22 atoms, 128 k-points): 55 s on 4 vCPUs (AMD EPYC).", "Our DFT code, r²SCAN single point, 157 runs: from 18 s (22 atoms, 128 k-points) to 67 s (44 atoms, 64 k-points) on 16 vCPUs, summing to 2.0 h.", "Our DFT code, r²SCAN DFPT permittivity and Born charges with their ground state (22 atoms, 60 k-points, further k-points of its own for the field's response): 35 s on 16 vCPUs (AMD EPYC).", "phonopy, phonon spectrum and thermal properties from given force constants (22 atoms): 12 s on 4 vCPUs (Intel Xeon).", "phonopy, phonon density of states from given force constants (22 atoms): 4 s on 4 vCPUs (Intel Xeon).", "phonopy, phonon dispersion from given force constants (22 atoms): 2 s on 4 vCPUs (Intel Xeon).", "Together these used 31 vCPU-hours."]}}